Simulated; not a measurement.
{"reaction": "WHF5 + BH3 → WH2F4 + BH2F", "what": "Exchange of ligands in the gas: F on W changes places with H on the B of BH3.", "about": "One reaction of two uncharged molecules in the gas. The first is a precursor for atomic layer or chemical vapour deposition, a fragment of one or the product of its earlier exchanges, and the other a co-reactant, etchant, by-product or radical that it may meet. Such reactions run where doses overlap, and are only analogues of those on a surface. The reaction was listed by rule, so the same pair may react faster in another way, and its molecules may never have been made. Each is taken as a monomer, though some, such as BH3 and many of Al's, dimerise. Formulas show which atoms are joined, and no multiple bonds.", "method": {"program": "PySCF 2.15.1, in Gaussian basis sets with density fitting. Elements beyond Kr have scalar-relativistic core potentials, and lighter ones no relativity.", "search": "The learned potential OrbMol-v2 searched each molecule's shapes, conformers and spins. It sought the path from random guesses with the bonds half made, and by drawing the free molecules together, and followed each saddle down on both sides. Isomers of one complex are taken to interconvert freely.", "structures": "The lowest few forms of each molecule and the lowest path's saddles were relaxed in ωB97X-D3(BJ), in def2-TZVP with def2-SVP on C and H. So were that path's intermediates, and the reactants' complex and the deepest one where the potential binds them by over 34 kJ/mol, in one whole spin. That functional also gave the harmonic vibrations (by finite differences), the dipoles, the Mayer bond orders and the Hirshfeld charges, whose free atoms are spherical, spin-restricted Hartree–Fock ones. A structure that is marked as repeated is ωB97X-V's instead, as are its vibrations.", "energies": "Single points on those structures in def2-TZVPD, with no counterpoise correction. ωB97M-V is the main method, and each molecule has the spin that is lowest in it. Open shells are unrestricted, and so is a singlet saddle, pair's complex or molecule with a partly filled d shell, where ωB97X-D3(BJ) finds that lower. Those states were tested for stability only in that functional, from which the others start. The d⁰ molecules of Cr, Ru and Os were tested too, unless a doubt says otherwise, but are taken as open shells only where all four functionals prefer that by 8 kJ/mol or more, since exact exchange favours it. Other singlet molecules are restricted and untested. r²SCAN has no exact exchange, and usually puts barriers too low. Spin–orbit coupling is left out, but for the levels of free O, OH and halogen atoms, which are from separate first-order PBE0 runs in our DFT code.", "CCSD(T)": "On restricted Hartree–Fock orbitals with a frozen core, in def2-TZVPP, plus MP2's change on going to def2-QZVPP. It isn't extrapolated to a complete basis. Transition metals' outer s and p shells, and the d shells of Ga to Br and In to I, are correlated in these valence bases with no counterpoise correction, which overbinds their saddles and complexes (by up to 26 kJ/mol, or 39%, in a few tests in MP2).", "thermal_terms": "Ideal gases at 1 bar, of rigid rotors with unscaled harmonic vibrations, each in one conformer. The entropy of modes under about 100 cm⁻¹ is damped by Grimme's formula. All the methods share these terms.", "rates": "Transition-state theory from the free reactants over each saddle, with Eckart's tunnelling. That is in series with their meeting, as hard spheres 5 Å across, and with the products' parting, by detailed balance with such a meeting (or for a single product, with its falling apart at kT/h). They're forward rates, in the limit of high pressure, with any complex in a steady state. An error of 10 kJ/mol changes one eightfold at 300 °C. The shared entropies' error can be tenfold too, and isn't in the spread."}, "known_errors": ["Against measurements on small molecules, ωB97M-V missed three of our five marks. Its reaction enthalpies are off by 7 kJ/mol on average (8%) in 27 cases with no transition metal, which passed, and by 20 (24%) in 14 with one, which missed. Its 16 rates of abstraction are off threefold on average, which passed. Its 12 other rates are off twentyfold, and their changes between like cases by 106%, which missed. The worst are its only two of transition metals: Ti(NMe2)4 with NH3 is ten million times too slow, for no known reason, and Fe(CO)4 with H2, which changes spin, 20,000 times too fast. Its 20 activation energies are off by 7 kJ/mol (42%), which missed. In that order CCSD(T), which lacks that Ti case, is off by 6%, 16%, elevenfold, eightfold and 21%. Four more cases have no calculated rate. Nearly all the rates are of silanes and germanes, and none is of Mo, W, Ru, Rh or Ir, nor of an exchange between centres, a silylation, an addition to an oxo or a transfer of O.", "In 47 random cases with a rate, most of them small, a separate search from other random starts gave one over ten times higher in 1 (2%), by 300,000 times, and over ten times lower in 2.", "DFT refines only the potential's lowest saddle for a stage, unless that fails. "], "molecules": {"WHF5": {"spin": "singlet", "reacting_bonds": ["W–F 1.84 Å, order 1.08"], "charges_e": ["W +0.91"], "dipole_D": 0.73, "symmetry_number": 1}, "BH3": {"spin": "singlet", "reacting_bonds": ["B–H 1.20 Å, order 0.98"], "charges_e": ["B +0.18"], "dipole_D": 0.0, "symmetry_number": 6}, "WH2F4": {"spin": "singlet", "reacting_bonds": ["W–H 1.67 Å, order 0.94"], "charges_e": ["W +0.83"], "dipole_D": 0.91, "symmetry_number": 2}, "BH2F": {"spin": "singlet", "reacting_bonds": ["B–F 1.32 Å, order 1.21"], "charges_e": ["B +0.26"], "dipole_D": 0.79, "symmetry_number": 2}}, "reaction_enthalpy_at_298_K_kJ_mol": {"ωB97M-V": -61.6, "PW6B95-D3(BJ)": -64.5, "PBE0-D3(BJ)": -63.6, "r²SCAN-D4": -46.2, "CCSD(T)": -63.5, "range": "18.3 kJ/mol, 31% of their mean size", "signs": "agree"}, "of_which_zero_point_kJ_mol": 6.3, "reaction_entropy_at_298_K_J_mol_K": 5.1, "ωB97M-V_reaction_free_energy_at_1_bar_kJ_mol": {"100 °C": -63.7, "200 °C": -64.3, "300 °C": -64.9, "400 °C": -65.4}, "paths": [{"whole_spin": "singlet", "tries": 192, "path": "The lowest found. A lower one may exist.", "stages": [{"no_barrier": "On the potential the free reactants can fall together into an intermediate with both the old and the new bonds with no barrier. ωB97X-D3(BJ) single points at 20 places on that approach, from +2 to -76 kJ/mol over those molecules in their lowest spins, show none over 4 kJ/mol, though one between two of them wouldn't show, and that functional and basis tend to bind more than ωB97M-V does."}, {"repeated": "So it was repeated in ωB97X-V, which gave any structure and vibrations here. ", "saddle_between": "an intermediate with both the old and the new bonds and the products' complex, by descents in DFT", "imaginary_mode_cm-1": "150i", "enthalpy_over_the_free_reactants_at_298_K_kJ_mol": {"ωB97M-V": -53.8, "PW6B95-D3(BJ)": -61.9, "PBE0-D3(BJ)": -58.1, "r²SCAN-D4": -52.3, "CCSD(T)": -53.8, "range": "9.6 kJ/mol, 17% of their mean size", "signs": "agree"}, "of_which_zero_point_kJ_mol": 13.5, "entropy_at_298_K_J_mol_K": -156.3, "parting": ["W–F 2.56 Å, order 0.13", "B–H 1.81 Å, order 0.14"], "forming": ["W–H 1.72 Å, order 0.80", "B–F 1.37 Å, order 0.98"], "charge_on_the_first_reactants_atoms_e": -0.03, "structure_Å": "W 0.00 0.00 0.00; F -0.71 0.32 -2.44; F -1.29 -1.25 -0.40; F 1.50 0.40 1.00; F -0.78 0.08 1.67; F 1.12 -1.01 -1.09; H -1.11 1.23 -0.29; B 0.19 1.35 -2.63; H 1.26 1.05 -3.06; H 0.66 1.32 -0.89; H -0.26 2.46 -2.57"}], "lowest_complexes_found": [{"what": "the reactants' complex", "enthalpy_over_the_free_reactants_at_298_K_kJ_mol": {"ωB97M-V": -101.1, "PW6B95-D3(BJ)": -117.7, "PBE0-D3(BJ)": -124.0, "r²SCAN-D4": -128.8, "range": "27.7 kJ/mol, 23% of their mean size", "signs": "agree"}, "entropy_at_298_K_J_mol_K": -170.4, "parting": ["W–F 1.82 Å, order 1.14", "B–H 1.28 Å, order 0.50"], "forming": ["W–H 1.89 Å, order 0.43", "B–F 2.82 Å, order 0.00"], "other_bonds_between_the_two": ["W–B 2.43 Å, order 0.46", "H–B 1.28 Å, order 0.50"], "charge_on_the_first_reactants_atoms_e": 0.13}, {"what": "an intermediate with both the old and the new bonds", "enthalpy_over_the_free_reactants_at_298_K_kJ_mol": {"ωB97M-V": -101.9, "PW6B95-D3(BJ)": -112.5, "PBE0-D3(BJ)": -113.2, "r²SCAN-D4": -108.6, "range": "11.3 kJ/mol, 10% of their mean size", "signs": "agree"}, "entropy_at_298_K_J_mol_K": -163.1, "parting": ["W–F 2.09 Å, order 0.44", "B–H 1.39 Å, order 0.38"], "forming": ["W–H 1.82 Å, order 0.53", "B–F 1.48 Å, order 0.68"], "other_bonds_between_the_two": ["W–B 2.53 Å, order 0.25"], "charge_on_the_first_reactants_atoms_e": 0.05}]}], "rates": {"°C": [100, 200, 300, 400], "log10_rate_constant_cm3_per_molecule_and_s": {"ωB97M-V": [-9.2, -9.2, -9.5, -10.0], "PW6B95-D3(BJ)": [-9.2, -9.2, -9.2, -9.5], "PBE0-D3(BJ)": [-9.2, -9.2, -9.3, -9.7], "r²SCAN-D4": [-9.2, -9.3, -9.6, -10.1], "CCSD(T)": [-9.2, -9.2, -9.5, -9.9], "range": [0.0, 0.1, 0.4, 0.6]}, "ωB97M-V_log10_chance_per_collision": [0.0, -0.1, -0.4, -0.9], "ωB97M-V_limited_at_300_°C_by": "a saddle", "ωB97M-V_tunnelling_factor_at_the_highest_saddle": [1.0, 1.0, 1.0, 1.0]}, "doubts": ["Some of these results are doubtful; see the notes after them."], "notes_on_the_results": {"doubts": ["Its highest saddle lies below the free reactants in electronic energy, where transition-state theory overstates the rate."]}, "run_times": ["search over shapes, conformers and spins, with the learned potential OrbMol-v2, 4 runs (4 to 7 atoms): 12 to 25 s each on 4 vCPUs (AMD EPYC).", "ωB97X-D3(BJ) relaxations and vibrations, and single points in four functionals, in PySCF, 3 runs (7 atoms): 213 to 595 s each on 8 vCPUs (AMD EPYC, Intel Xeon).", "ωB97X-D3(BJ) relaxations and vibrations, and single points in four functionals, in PySCF, 2 runs (4 atoms): 14 to 30 s each on 4 vCPUs (AMD EPYC).", "search for a reaction's path, with the learned potential OrbMol-v2, 2 runs (11 atoms): 129 to 258 s each on 16 vCPUs (Intel Xeon).", "ωB97X-D3(BJ) single points along a path, in PySCF (11 atoms): 312 s on 8 vCPUs (Intel Xeon).", "ωB97X-D3(BJ) saddle search and vibrations, and single points in four functionals, in PySCF (11 atoms): 2,056 s on 8 vCPUs (Intel Xeon).", "ωB97X-V saddle search and vibrations, and single points in four functionals, in PySCF (11 atoms): 1,266 s on 32 vCPUs (AMD EPYC).", "ωB97X-D3(BJ) relaxation of a complex, its vibrations, and single points in four functionals, in PySCF, 2 runs (11 atoms): 576 to 960 s each on 8 vCPUs (AMD EPYC, Intel Xeon).", "CCSD(T) in a triple-zeta basis, and MP2 in that and a quadruple-zeta one, in PySCF (11 atoms): 1,886 s on 16 vCPUs (AMD EPYC).", "CCSD(T) in a triple-zeta basis, and MP2 in that and a quadruple-zeta one, in PySCF, 2 runs (7 atoms): 315 to 506 s each on 8 vCPUs (AMD EPYC, Intel Xeon).", "CCSD(T) in a triple-zeta basis, and MP2 in that and a quadruple-zeta one, in PySCF, 2 runs (4 atoms): 5 to 11 s each on 4 vCPUs (AMD EPYC).", "search for forms with the ligands in other places, with the learned potential OrbMol-v2 (7 atoms): 34 s on 4 vCPUs (Intel Xeon)."]}